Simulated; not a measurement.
{"series": "Core-level shifts of the host's atoms around a guest on a site of Se next to Ta on a site of W in bulk 2H-WSe₂", "what_changes": "the guest and the charge, and with them at times the shape or the kind of site", "about": "These values are gathered from the members' own records, and the series may have further members that aren't given here. A pair of members is compared in the methods that have both. The methods disagree on it if two put it in opposite orders, each by more than any stated margin, and it's otherwise too close to tell if one is within that margin. Signs are counted likewise. A percentage is null where the mean size is within the margin. Agreement between methods doesn't show that they're right.", "quantities": [{"quantity": "the W 4f shift of the defect's own W, or else of the one whose bonds it changes most, or if our count of bonds finds none, of the one within 5.5 Å that has the largest initial-state shift, against its own site in the perfect crystal (or, if it's on none, the mean of the sites), in eV", "methods_and_checks": ["Each is a ΔSCF shift in VASP, with a whole core hole, on r²SCAN's structure in a cell of 120 sites, and is positive for a higher binding energy. A small v is a vacancy. This method missed its lab check: r²SCAN's shifts of hosts' atoms were a mean 56% off those measured for the same bonds at surfaces, at interfaces and in films, mostly too large at charged defects and too small at neutral ones, and its shifts of guests were 89% off. That of Si–H in silicon had the wrong sign, and no metal's line was checked."], "members": [{"member": "N_Se–Ta_W(0)", "note": "The W is on or near a site of its own, 2.0 Å from the nearest part of the defect, and has 1 N at 2.00 Å and 5 Se at 2.53 to 2.56 Å.", "r²SCAN": 0.01, "HSE06": 0.04, "PBEsol": 0.0}, {"member": "O_Se–Ta_W(-1)", "note": "The W is on or near a site of its own, 2.1 Å from the nearest part of the defect, and has 1 O at 2.07 Å and 5 Se at 2.52 to 2.54 Å.", "r²SCAN": -0.18, "HSE06": -0.18, "PBEsol": -0.17}], "agreement": {"margin": 0.1, "all methods": {"on_each_member's_sign": {"agree": 1, "disagree": 0, "too_close_to_tell": 1}, "on_each_pair's_order": {"agree": 1, "disagree": 0}}, "HSE06 against r²SCAN": {"on_each_member's_sign": {"agree": 1, "disagree": 0, "too_close_to_tell": 1}, "on_each_pair's_order": {"agree": 1, "disagree": 0}, "mean_difference": 0.015, "mean_absolute_difference_as_percent_of_the_mean_size": null, "mean_absolute_difference_in_changes_between_members_as_percent_of_their_mean_size": 15.8}, "PBEsol against r²SCAN": {"on_each_member's_sign": {"agree": 1, "disagree": 0, "too_close_to_tell": 1}, "on_each_pair's_order": {"agree": 1, "disagree": 0}, "mean_difference": 0.0, "mean_absolute_difference_as_percent_of_the_mean_size": null, "mean_absolute_difference_in_changes_between_members_as_percent_of_their_mean_size": 10.5}}}]}